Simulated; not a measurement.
{"formula": "Y4IrAg3", "space_group": "R-3m", "property": "plasma frequency and Fermi velocity", "method": {"name": "r²SCAN", "program": "The DFT code and BoltzTraP2 26.3.1", "known_error": "In our tests on 28 metals, its plasma frequencies missed the measured ones by 13% in the median and were mostly too high, most of all in the magnets Fe and FeSn, at 1.7 and 2.6 times the measured."}, "notes": ["BoltzTraP2 interpolated the bands from 290 irreducible k-points. The sums over the Fermi surface are at 300 K, without spin–orbit coupling. The plasma frequency is Drude's, unscreened. All electrons are taken to have one mean free path λ, which isn't calculated. Correlations that make electrons heavier are left out."], "values": {"plasma_frequency_eV": 4.47, "rms_fermi_velocity_1e5_m_per_s": 5.06, "resistivity_times_mean_free_path_1e-16_ohm_m2": 13.0, "lowest_plasma_frequency_eV": 4.23, "highest_plasma_frequency_eV": 4.59, "resistivity_times_mean_free_path_along_best_axis_1e-16_ohm_m2": 12.4, "resistivity_times_mean_free_path_along_worst_axis_1e-16_ohm_m2": 14.6}, "structure": {"cell": {"a": 5.056, "c": 24.624}, "sites": [["Y", "6c", 0, 0, 0.1181], ["Y", "6c", 0, 0, 0.3693], ["Ir", "3a", 0, 0, 0], ["Ag", "3b", 0, 0, 0.5], ["Ag", "6c", 0, 0, 0.2444]], "relaxed_in": "r²SCAN", "starting_structure": "a guess, made by putting other elements into another crystal's structure, and relaxing or resizing it with learned potentials"}, "ground_state": {"method": "r²SCAN", "program": "dft", "energy_above_hull_meV_per_atom": 0, "magnetic_order": "none"}, "notes_on_the_results": {"notes": ["The plasma frequency is 4.59 eV in the ab plane and 4.23 along c, with a root mean square of 4.47. On their own k-mesh, these sums have 0.68 states per eV and atom at the Fermi level.", "The resistivity times λ is 12.4 × 10⁻¹⁶ Ω m² in the ab plane and 14.6 along c, with a harmonic mean of 13.0."]}, "run_times": {"this_property": ["r²SCAN single point with band energies (8 atoms, 256 k-points, bands at 58 k-points): 10 s on 4 vCPUs (AMD EPYC).", "r²SCAN single point with band energies, 4 runs (8 atoms, 256 k-points): from 9 s (bands at 132 k-points) to 13 s (bands at 320 k-points) on 16 vCPUs (AMD EPYC), summing to 41 s.", "BoltzTraP2, band interpolation and Boltzmann transport, 3 runs (8 atoms): from 6 s (4 bands, 58 irreducible k-points) to 6 s (5 bands, 290 irreducible k-points) on 4 vCPUs (AMD EPYC), summing to 18 s.", "Together these used 13 vCPU-minutes."]}}